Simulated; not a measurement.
{"material": "amorphous Si₅₉Y₂₉Sc₁₂ oxide", "family": "silicate, aluminate and oxynitride glasses", "design": {"Al": 0, "Mg": 0, "Sr": 0, "La": 0, "Y": 29, "Sc": 12, "Ta": 0, "Ti": 0, "nitrogen": 0}, "nominal_atomic_percent": {"Si": 21.11, "Y": 10.38, "Sc": 4.29, "O": 64.22}, "method": "One small cell of this glass, which a learned potential quenched from the melt. r²SCAN in the DFT code relaxed the atoms without spin, in a cell whose volume the potential had set, and HSE06 was run on the result. A gap lies between a cell's highest filled and lowest empty levels at Γ, so tail and defect states count. The formation energy is from the elements' crystals and O₂ and N₂ molecules, with no correction. The quench is many orders of magnitude faster than any real melt's, and the glass has no hydrogen or pores, so a deposited film may be denser or lighter. This composition may crystallise or unmix when it is really melted.", "check_against_measurements": "None of these values has been checked against measurements.", "atoms_in_the_cell": {"O": 52, "Sc": 4, "Si": 17, "Y": 8}, "shows_crystalline_order": false, "formation_energy_ev_per_atom": -3.253, "r2scan_gap_ev": 4.746, "hse06_gap_ev": 5.942, "relaxation": {"converged": true, "steps": 7, "energy_change_ev": -0.101, "largest_force_left_ev_per_angstrom": 0.051}, "structure_from_the_learned_potential": {"cubic_cell_side_angstrom": 10.343, "positions_angstrom": {"O": [[9.897, 4.473, 3.976], [8.259, 2.853, 3.786], [9.405, 3.069, 6.144], [8.942, 6.124, 7.075], [7.058, 5.221, 5.586], [9.409, 8.879, 5.199], [5.008, 1.146, 1.703], [3.065, 1.206, 3.456], [9.834, 1.047, 4.284], [1.128, 2.753, 4.542], [1.659, 10.108, 8.526], [1.644, 6.069, 3.874], [3.35, 3.215, 1.657], [5.599, 9.598, 4.172], [3.299, 8.593, 3.116], [7.242, 7.472, 3.884], [2.117, 0.415, 5.664], [0.925, 4.576, 1.652], [5.666, 4.098, 7.631], [3.504, 5.554, 8.478], [6.301, 8.819, 1.635], [7.888, 10.005, 3.235], [3.709, 6.234, 1.858], [7.662, 2.33, 0.716], [8.839, 2.742, 8.564], [3.611, 2.979, 9.03], [1.324, 7.335, 8.167], [4.036, 5.895, 4.931], [2.453, 7.961, 5.593], [10.305, 9.264, 2.715], [0.937, 5.024, 9.018], [6.318, 8.034, 7.008], [9.086, 8.641, 7.896], [9.817, 6.56, 2.594], [5.757, 3.716, 3.421], [3.931, 8.448, 0.519], [8.703, 0.322, 9.558], [5.671, 9.499, 9.271], [6.169, 7.141, 10.011], [1.136, 2.461, 7.939], [1.578, 7.849, 1.327], [7.864, 5.285, 9.373], [3.528, 2.525, 5.756], [4.494, 10.024, 6.919], [7.11, 0.139, 7.404], [2.408, 1.029, 0.824], [5.32, 4.651, 10.146], [10.295, 1.896, 0.273], [1.892, 5.487, 6.423], [9.655, 8.163, 0.411], [6.816, 5.436, 1.58], [9.679, 0.667, 7.161]], "Sc": [[7.838, 4.512, 7.339], [7.875, 7.427, 5.987], [4.731, 4.619, 1.919], [3.708, 9.462, 4.792]], "Si": [[5.518, 8.526, 0.221], [9.993, 2.262, 7.435], [9.386, 9.898, 3.941], [0.017, 7.882, 1.827], [1.943, 5.835, 8.022], [9.771, 2.764, 4.486], [4.505, 4.281, 8.757], [2.538, 6.379, 5.189], [6.651, 5.653, 0.004], [2.389, 1.818, 4.82], [8.792, 1.919, 10.045], [0.547, 5.309, 2.995], [8.557, 10.145, 8.013], [3.496, 1.588, 1.883], [6.657, 8.844, 3.242], [3.171, 7.734, 1.79], [5.828, 9.438, 7.626]], "Y": [[0.871, 9.043, 6.772], [3.05, 1.241, 7.738], [5.051, 4.172, 5.454], [0.836, 10.104, 0.092], [6.835, 1.726, 2.601], [7.74, 5.125, 3.518], [9.654, 6.71, 9.049], [1.633, 3.331, 0.047]]}}, "structure_relaxed_by_dft": {"cubic_cell_side_angstrom": 10.343, "positions_angstrom": {"O": [[9.88, 4.487, 4.002], [8.258, 2.833, 3.783], [9.394, 3.075, 6.147], [8.917, 6.137, 7.099], [7.075, 5.211, 5.586], [9.359, 8.845, 5.217], [5.002, 1.157, 1.691], [3.098, 1.193, 3.476], [9.805, 1.017, 4.339], [1.115, 2.738, 4.481], [1.675, 10.123, 8.518], [1.657, 6.076, 3.867], [3.339, 3.217, 1.686], [5.616, 9.599, 4.151], [3.323, 8.58, 3.102], [7.226, 7.448, 3.876], [2.111, 0.407, 5.672], [0.89, 4.563, 1.677], [5.66, 4.084, 7.624], [3.506, 5.549, 8.455], [6.292, 8.78, 1.619], [7.902, 9.976, 3.199], [3.716, 6.228, 1.827], [7.673, 2.365, 0.717], [8.856, 2.77, 8.573], [3.6, 2.988, 9.042], [1.313, 7.339, 8.168], [4.039, 5.9, 4.901], [2.467, 7.962, 5.604], [10.342, 9.257, 2.771], [0.943, 5.04, 9.029], [6.317, 8.032, 6.998], [9.144, 8.662, 7.949], [9.83, 6.568, 2.586], [5.769, 3.714, 3.415], [3.926, 8.455, 0.504], [8.685, 0.347, 9.575], [5.677, 9.498, 9.268], [6.15, 7.13, 9.982], [1.145, 2.478, 7.907], [1.588, 7.842, 1.321], [7.871, 5.282, 9.382], [3.479, 2.556, 5.748], [4.515, 10.047, 6.908], [7.126, 0.114, 7.396], [2.398, 1.027, 0.852], [5.317, 4.644, 10.136], [10.308, 1.911, 0.277], [1.9, 5.498, 6.424], [9.666, 8.215, 0.447], [6.788, 5.434, 1.576], [9.682, 0.681, 7.188]], "Sc": [[7.851, 4.536, 7.333], [7.831, 7.404, 5.947], [4.74, 4.622, 1.912], [3.728, 9.45, 4.768]], "Si": [[5.51, 8.51, 0.204], [10.0, 2.274, 7.439], [9.373, 9.872, 3.963], [0.039, 7.904, 1.851], [1.942, 5.842, 8.02], [9.76, 2.754, 4.493], [4.504, 4.282, 8.749], [2.542, 6.381, 5.192], [6.637, 5.644, 10.34], [2.371, 1.799, 4.816], [8.798, 1.942, 10.049], [0.535, 5.311, 3.015], [8.569, 10.156, 8.033], [3.496, 1.593, 1.896], [6.658, 8.82, 3.216], [3.179, 7.731, 1.773], [5.831, 9.438, 7.617]], "Y": [[0.872, 9.048, 6.778], [3.058, 1.259, 7.72], [5.024, 4.178, 5.451], [0.838, 10.12, 0.08], [6.836, 1.681, 2.576], [7.73, 5.066, 3.5], [9.66, 6.732, 9.08], [1.639, 3.35, 0.079]]}}, "run_times": ["a learned potential's quench at 7 K/ps in LAMMPS, 4 melts to a run, 4 runs (397 atoms): 4,561 to 5,145 s each on 4 vCPUs (AMD EPYC).", "a learned potential's quench of 6 small cells in LAMMPS (81 atoms): 297 s on 4 vCPUs (AMD EPYC).", "r²SCAN relaxation, 6 runs (81 atoms): 24 to 119 s each on 16 vCPUs (AMD EPYC, Intel Xeon).", "r²SCAN single point, 6 runs (81 atoms): 6 to 13 s each on 16 vCPUs (AMD EPYC, Intel Xeon).", "HSE06 single point, 6 runs (81 atoms): 9 to 17 s each on 16 vCPUs (AMD EPYC)."]}